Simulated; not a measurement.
{"material": "P4₂/mnm MgF₂(100) on R-3m NaHF₂(11-20)", "family": "junctions of semiconductors and insulators", "design": {"substrate": "NaHF2", "film": "MgF2", "fit": 1}, "method": "One abrupt interface between two stoichiometric slabs in vacuum, at 0 K, with the film strained to the substrate. Indices are on the axes of each space group's standard setting. Each crystal was relaxed beforehand in r²SCAN+rVV10 in VASP. The learned potential PET-MAD ranked its faces and endings, and with D3 chose the arrangement, and but for magnetic metals and some other magnets set the film's thinning and inner displacements and each slab's far face, which DFT holds as they are. r²SCAN+rVV10 in our DFT code (PAW, 480 eV, dipole correction) relaxed up to 6 Å on each side of the interface, and the same atoms of each slab alone, for up to three pairs of endings. The values are those of the pair with the highest work of separation less the cost of its two cuts, which is the potential's less what the bare slabs gain in DFT. Band edges are those of the unstrained bulk crystals in HSE06, plus any spin–orbit shift from r²SCAN in VASP, lined up by the atoms' potentials in each slab's middle, and followed to the interface along any field there.", "check_against_measurements": {"summary": "The valence offsets were compared with published measurements on 103 pairs, whatever face was measured, and the conduction offsets on 40, many of them derived from measured gaps. They were 0.91 and 0.93 eV off (root mean square). Half of the valence offsets were within 0.38 eV, but 19 missed by over 1 eV, and the worst by 3.9 eV. Sorted afterwards, those with a face that is said to be made neutral by a partly filled plane, or with a warning of a field, did no better than predicting no change, and those with a gap of over 6 eV were about 1.2 eV off. The work and the dipole are unchecked. About a fifth of the library was added after this comparison: most of its magnets, ordered alloys and semimetals, every crystal of over 24 atoms, and those with Pr, Nd or a noble gas.", "properties": {"valence offset": {"bar": "missed, with a mean error in a change of 0.92 eV, against a bar of 0.35 and 1.76 for predicting no change", "least_change_taken_as_resolved": "0.95 eV"}, "conduction offset": {"bar": "missed, with a mean error in a change of 0.70 eV, against a bar of 0.35 and 1.42 for predicting no change", "least_change_taken_as_resolved": "0.95 eV"}}}, "known_limit": "Our DFT code often warns that a k-mesh, which is shifted off Γ, lacks the crystal's symmetry. For 107 bulk crystals with that warning, the HSE06 gaps were within 0.1 eV of VASP's. Its effect on the slabs is untested.", "warnings": ["Nothing tests how far the two crystals would react in time, or whether this interface could be grown. Other faces, endings or oxygen contents can give very different values."], "caution": "Some of these results are doubtful; see the notes after them.", "substrate": {"formula": "NaHF2", "space_group": "R-3m", "lattice_lengths_A": [3.359, 3.359, 13.72], "face": "(11-20)", "cells_in_the_ending": 1, "outer_planes_before_relaxing": "NaHF₂, NaHF₂ at 1.7 Å", "on_the_relaxed_bare_face": "each element's outermost atom lies at a depth of 0.0 Å for H, 0.0 Å for F and 0.1 Å for Na", "hse06_gap_eV": 9.41, "r2scan_rvv10_gap_without_spin_orbit_coupling_eV": 7.84, "spin_orbit_coupling_included": false, "bare_ionisation_energy_eV": 9.72, "bare_electron_affinity_eV": 0.31}, "film": {"formula": "MgF2", "space_group": "P4_2/mnm", "lattice_lengths_A": [4.586, 4.586, 3.027], "face": "(100)", "cells_in_the_ending": 1, "outer_planes_before_relaxing": "F, Mg at 0.9 Å, F at 1.8 Å, F at 2.3 Å", "on_the_relaxed_bare_face": "each element's outermost atom lies at a depth of 0.0 Å for F and 0.9 Å for Mg", "note": "The lattice lengths are the unstrained crystal's, and the bare levels the strained film's.", "hse06_gap_eV": 9.63, "r2scan_rvv10_gap_without_spin_orbit_coupling_eV": 8.14, "spin_orbit_coupling_included": false, "bare_ionisation_energy_eV": 11.53, "bare_electron_affinity_eV": 1.89}, "fit": "6 cells of MgF₂(100) on 3 of NaHF₂(11-20), with [001] along [4-40-1], in 79.8 Å² and 276 atoms; the film is strained by −0.8% and −3.4% in the plane and +2.6% along its normal", "values": {"valence_offset_eV": 0.12, "conduction_offset_eV": 0.34, "work_of_separation_J_per_m2": 0.58, "shortest_distance_across_A": 1.93, "interface_dipole_eV": 1.92, "alignment": "between types I and II, as the two valence edges are nearly level"}, "standard_errors": {}, "definitions": {"valence_offset_eV": "The film's valence edge less the substrate's.", "conduction_offset_eV": "The film's conduction edge less the substrate's.", "work_of_separation_J_per_m2": "The energy to part the interface into two relaxed slabs, with the film still strained.", "shortest_distance_across_A": "The shortest distance between an atom of the substrate and one of the film.", "interface_dipole_eV": "How far joining raises the film's levels against the substrate's, from where a common vacuum level puts them."}, "search": ["the learned potential PET-MAD, with D3's dispersion, relaxed 32 placings, and has a work of separation of 0.58 J/m² for this one", "NaHF₂ ends, before relaxing and in one cell of its face, in NaHF₂, NaHF₂ at 1.7 Å", "MgF₂ ends, before relaxing and in one cell of its face, in F, Mg at 0.9 Å, F at 1.8 Å, F at 2.3 Å"], "other_endings": [], "bonding": "shortest distance across 1.93 Å (Mg–F, the film's atom first); contacts within 1.17 times their covalent radii and 0.7 Å of both atoms' shortest: Mg–F 5.0 per nm² at 1.93–2.08 Å, F–Na 6.3 per nm² at 2.09–2.36 Å", "structure": {"cell_A": [[-7.239, 5.356, 0.0], [-7.664, -5.356, 0.0], [0.0, 0.0, 50.4]], "symbols": "Na H F F Na H F F Na H F F Na H F F Na H F F Na H F F Na H F F Na H F F Na H F F Na H F F Na H F F Na H F F Na H F F Na H F F Na H F F Na H F F Na H F F Na H F F Na H F F Na H F F Na H F F Na H F F Na H F F Na H F F Na H F F Na H F F Na H F F Na H F F Na H F F Na H F F Na H F F Na H F F Na H F F F Mg F F Mg F F Mg F F Mg F F Mg F F Mg F F Mg F F Mg F F Mg F F Mg F F Mg F F Mg F F Mg F F Mg F F Mg F F Mg F F Mg F F Mg F F Mg F F Mg F F Mg F F Mg F F Mg F F Mg F F Mg F F Mg F F Mg F F Mg F F Mg F F Mg F F Mg F F Mg F F Mg F F Mg F F Mg F F Mg F F Mg F F Mg F F Mg F F Mg F F Mg F F Mg F F Mg F F Mg F F Mg F F Mg F F Mg F F Mg F", "substrate_atoms": 132, "positions_from_the_learned_potential_A": [[-9.93, 0.0, 6.89], [-8.58, 2.68, 6.77], [-7.59, 3.24, 6.79], [-9.57, 2.13, 6.79], [-11.07, 2.68, 8.41], [-7.45, 0.0, 8.53], [-6.41, 0.45, 8.52], [-3.52, -0.44, 8.52], [-9.93, 0.0, 10.22], [-8.59, 2.68, 10.17], [-7.53, 3.11, 10.17], [-9.63, 2.25, 10.18], [-3.83, -2.68, 11.9], [-7.45, 0.0, 11.9], [-6.41, 0.44, 11.9], [-3.53, -0.44, 11.9], [-9.94, 0.0, 13.58], [-8.59, 2.68, 13.58], [-7.54, 3.12, 13.58], [-9.63, 2.23, 13.58], [-3.83, -2.68, 15.26], [-7.45, 0.0, 15.26], [-6.41, 0.44, 15.26], [-3.53, -0.44, 15.26], [-9.94, 0.0, 16.94], [-8.59, 2.68, 16.94], [-7.54, 3.12, 16.94], [-9.63, 2.23, 16.94], [-3.83, -2.68, 18.62], [-7.45, 0.0, 18.62], [-6.41, 0.44, 18.62], [-3.53, -0.44, 18.62], [-9.94, 0.0, 20.3], [-8.52, 2.68, 20.27], [-7.49, 3.12, 20.31], [-9.56, 2.2, 20.19], [-10.75, 2.68, 22.05], [-7.58, -0.02, 22.19], [-6.49, 0.41, 22.17], [-3.44, -0.39, 21.95], [-10.42, -0.36, 23.62], [-8.82, 2.16, 23.69], [-8.59, 2.7, 22.84], [-9.25, 1.43, 24.59], [-4.96, 0.0, 6.89], [-11.28, -2.67, 6.77], [-10.29, -2.12, 6.79], [-4.6, 2.13, 6.79], [-6.1, 2.68, 8.41], [-2.48, 0.0, 8.53], [-1.44, 0.45, 8.52], [-13.45, -0.44, 8.52], [-4.97, 0.0, 10.22], [-11.28, -2.68, 10.17], [-10.23, -2.25, 10.17], [-4.67, 2.25, 10.18], [-6.1, 2.68, 11.9], [-2.48, 0.0, 11.9], [-1.44, 0.44, 11.9], [-13.46, -0.44, 11.9], [-4.97, 0.0, 13.58], [-11.28, -2.68, 13.58], [-10.24, -2.23, 13.58], [-4.67, 2.23, 13.58], [-6.1, 2.68, 15.26], [-2.48, 0.0, 15.26], [-1.44, 0.44, 15.26], [-13.46, -0.44, 15.26], [-4.97, 0.0, 16.94], [-11.28, -2.68, 16.94], [-10.24, -2.23, 16.94], [-4.67, 2.23, 16.94], [-6.1, 2.68, 18.62], [-2.48, 0.0, 18.62], [-1.44, 0.44, 18.62], [-13.46, -0.44, 18.62], [-4.99, 0.03, 20.34], [-3.72, 2.72, 20.52], [-10.27, -2.24, 20.45], [-4.73, 2.28, 20.55], [-6.41, 2.71, 22.37], [-2.37, 0.07, 21.96], [-1.36, 0.51, 21.93], [-13.54, -0.43, 22.24], [-4.9, -0.24, 23.54], [-10.45, -2.98, 24.36], [-9.51, -3.65, 24.39], [-11.42, -2.35, 24.34], [-7.66, -5.35, 6.89], [-6.31, -2.67, 6.77], [-5.32, -2.12, 6.79], [-7.3, -3.23, 6.79], [-8.79, -2.68, 8.41], [-12.42, 0.0, 8.53], [-11.38, 0.45, 8.52], [-8.48, -0.44, 8.52], [-7.66, -5.36, 10.22], [-6.31, -2.68, 10.17], [-5.26, -2.25, 10.17], [-7.36, -3.11, 10.18], [-8.8, -2.68, 11.9], [-12.42, 0.0, 11.9], [-11.37, 0.44, 11.9], [-8.5, -0.44, 11.9], [-7.66, -5.36, 13.58], [-6.32, -2.68, 13.58], [-5.27, -2.23, 13.58], [-7.36, -3.12, 13.58], [-8.8, -2.68, 15.26], [-12.42, 0.0, 15.26], [-11.37, 0.44, 15.26], [-8.5, -0.44, 15.26], [-7.66, -5.36, 16.94], [-6.32, -2.68, 16.94], [-5.27, -2.23, 16.94], [-7.36, -3.12, 16.94], [-8.8, -2.68, 18.62], [-12.42, 0.0, 18.62], [-11.37, 0.44, 18.62], [-8.5, -0.44, 18.62], [-14.85, -0.01, 20.32], [-6.21, -2.66, 20.32], [-5.19, -2.22, 20.41], [-7.27, -3.1, 20.19], [-8.66, -2.66, 21.96], [-12.54, 0.06, 22.07], [-11.49, 0.5, 21.9], [-8.61, -0.44, 22.12], [-7.63, -4.72, 23.76], [-5.83, -2.71, 23.45], [-4.76, -2.37, 24.14], [-6.6, -2.89, 22.82], [-8.92, 1.63, 43.63], [-9.74, 3.04, 42.66], [-7.9, 3.02, 41.84], [-10.44, 2.08, 41.12], [-9.82, 0.4, 40.28], [-8.96, 4.1, 39.41], [-9.07, 1.43, 38.78], [-9.72, 3.08, 37.91], [-7.97, 2.92, 37.01], [-10.49, 2.02, 36.45], [-9.82, 0.4, 35.56], [-8.94, 4.13, 34.66], [-9.05, 1.46, 34.1], [-9.72, 3.08, 33.2], [-7.97, 2.92, 32.3], [-10.49, 2.02, 31.75], [-9.82, 0.4, 30.85], [-8.95, 4.11, 29.95], [-9.06, 1.42, 29.36], [-9.74, 3.08, 28.49], [-7.98, 2.89, 27.6], [-10.5, 2.13, 26.95], [-9.78, 0.46, 26.17], [-1.28, -0.84, 24.97], [-13.96, -0.16, 43.63], [-7.54, -4.1, 42.66], [-12.93, 1.23, 41.84], [-0.58, 0.3, 41.12], [-7.19, 3.98, 40.28], [-6.76, -3.04, 39.41], [-14.11, -0.36, 38.78], [-7.51, -4.06, 37.91], [-13.01, 1.13, 37.01], [-0.62, 0.24, 36.45], [-7.19, 3.97, 35.56], [-6.74, -3.01, 34.66], [-14.09, -0.33, 34.1], [-7.51, -4.06, 33.2], [-13.01, 1.13, 32.3], [-0.62, 0.24, 31.75], [-7.19, 3.97, 30.85], [-6.76, -3.05, 30.01], [-14.09, -0.39, 29.35], [-7.49, -4.09, 28.53], [-12.97, 1.2, 27.64], [-0.55, 0.23, 27.05], [-7.2, 3.87, 26.18], [-6.9, -3.18, 25.41], [-4.1, -1.95, 43.63], [-4.92, -0.53, 42.66], [-3.07, -0.55, 41.84], [-5.62, -1.49, 41.12], [-4.99, -3.17, 40.28], [-4.14, 0.53, 39.41], [-4.24, -2.14, 38.78], [-4.89, -0.49, 37.91], [-3.14, -0.65, 37.01], [-5.66, -1.55, 36.45], [-4.99, -3.17, 35.56], [-4.11, 0.56, 34.66], [-4.22, -2.11, 34.1], [-4.89, -0.49, 33.2], [-3.14, -0.65, 32.3], [-5.66, -1.55, 31.75], [-4.99, -3.17, 30.85], [-4.12, 0.55, 29.92], [-4.27, -2.1, 29.33], [-4.86, -0.46, 28.37], [-3.05, -0.62, 27.56], [-5.63, -1.46, 26.8], [-5.03, -3.22, 25.99], [-4.09, 0.55, 25.31], [-9.13, -3.73, 43.63], [-9.96, -2.32, 42.66], [-8.11, -2.34, 41.84], [-2.99, 2.08, 41.12], [-2.37, 0.4, 40.28], [-9.18, -1.25, 39.41], [-9.28, -3.93, 38.78], [-9.93, -2.28, 37.91], [-8.18, -2.44, 37.01], [-3.03, 2.02, 36.45], [-2.37, 0.4, 35.56], [-9.15, -1.22, 34.66], [-9.26, -3.9, 34.1], [-9.93, -2.28, 33.2], [-8.18, -2.44, 32.3], [-3.03, 2.02, 31.75], [-2.37, 0.4, 30.85], [-9.17, -1.25, 30.0], [-9.28, -3.95, 29.38], [-9.95, -2.29, 28.54], [-8.17, -2.42, 27.75], [-2.94, 2.12, 26.95], [-2.29, 0.47, 26.05], [-9.07, -1.13, 25.21], [-6.51, -0.16, 43.63], [-7.33, 1.25, 42.66], [-5.48, 1.23, 41.84], [-8.03, 0.3, 41.12], [-7.4, -1.38, 40.28], [-6.55, 2.32, 39.41], [-6.65, -0.36, 38.78], [-7.3, 1.29, 37.91], [-5.55, 1.13, 37.01], [-8.07, 0.24, 36.45], [-7.41, -1.39, 35.56], [-6.53, 2.35, 34.66], [-6.63, -0.33, 34.1], [-7.3, 1.29, 33.2], [-5.55, 1.13, 32.3], [-8.07, 0.24, 31.75], [-7.41, -1.39, 30.85], [-6.56, 2.31, 29.99], [-6.62, -0.38, 29.33], [-7.28, 1.27, 28.5], [-5.53, 1.23, 27.54], [-7.97, 0.25, 26.99], [-7.52, -1.55, 26.22], [-6.32, 2.6, 24.99], [-11.55, -1.95, 43.63], [-12.37, -0.53, 42.66], [-10.52, -0.55, 41.84], [-5.4, 3.87, 41.12], [-4.78, 2.19, 40.28], [-11.59, 0.53, 39.41], [-11.69, -2.14, 38.78], [-12.34, -0.49, 37.91], [-10.59, -0.65, 37.01], [-5.45, 3.81, 36.45], [-4.78, 2.19, 35.56], [-11.57, 0.56, 34.66], [-11.67, -2.11, 34.1], [-12.34, -0.49, 33.2], [-10.59, -0.65, 32.3], [-5.45, 3.81, 31.75], [-4.78, 2.19, 30.85], [-11.57, 0.55, 29.97], [-11.71, -2.12, 29.36], [-12.31, -0.46, 28.46], [-10.51, -0.62, 27.64], [-5.4, 3.9, 26.94], [-4.7, 2.27, 26.02], [-11.59, 0.45, 25.32]], "relaxed_positions_A": [[-9.93, 0.0, 6.89], [-8.58, 2.68, 6.77], [-7.59, 3.24, 6.79], [-9.57, 2.13, 6.79], [-11.07, 2.68, 8.41], [-7.45, 0.0, 8.53], [-6.41, 0.45, 8.52], [-3.52, -0.44, 8.52], [-9.93, 0.0, 10.22], [-8.59, 2.68, 10.17], [-7.53, 3.11, 10.17], [-9.63, 2.25, 10.18], [-3.83, -2.68, 11.9], [-7.45, 0.0, 11.9], [-6.41, 0.44, 11.9], [-3.53, -0.44, 11.9], [-9.94, 0.0, 13.58], [-8.59, 2.68, 13.58], [-7.54, 3.12, 13.58], [-9.63, 2.23, 13.58], [-3.83, -2.68, 15.26], [-7.45, 0.0, 15.26], [-6.41, 0.44, 15.26], [-3.53, -0.44, 15.26], [-9.94, 0.0, 16.94], [-8.59, 2.68, 16.94], [-7.54, 3.12, 16.94], [-9.63, 2.23, 16.94], [-3.83, -2.68, 18.62], [-7.45, 0.0, 18.62], [-6.41, 0.44, 18.62], [-3.53, -0.44, 18.62], [-9.96, 0.02, 20.3], [-8.52, 2.68, 20.27], [-7.49, 3.12, 20.31], [-9.57, 2.21, 20.19], [-10.77, 2.7, 22.05], [-7.57, 0.01, 22.15], [-6.48, 0.42, 22.17], [-3.46, -0.38, 21.97], [-10.39, -0.37, 23.6], [-8.82, 2.18, 23.69], [-8.61, 2.71, 22.82], [-9.19, 1.44, 24.61], [-4.96, 0.0, 6.89], [-11.28, -2.67, 6.77], [-10.29, -2.12, 6.79], [-4.6, 2.13, 6.79], [-6.1, 2.68, 8.41], [-2.48, 0.0, 8.53], [-1.44, 0.45, 8.52], [-13.45, -0.44, 8.52], [-4.97, 0.0, 10.22], [-11.28, -2.68, 10.17], [-10.23, -2.25, 10.17], [-4.67, 2.25, 10.18], [-6.1, 2.68, 11.9], [-2.48, 0.0, 11.9], [-1.44, 0.44, 11.9], [-13.46, -0.44, 11.9], [-4.97, 0.0, 13.58], [-11.28, -2.68, 13.58], [-10.24, -2.23, 13.58], [-4.67, 2.23, 13.58], [-6.1, 2.68, 15.26], [-2.48, 0.0, 15.26], [-1.44, 0.44, 15.26], [-13.46, -0.44, 15.26], [-4.97, 0.0, 16.94], [-11.28, -2.68, 16.94], [-10.24, -2.23, 16.94], [-4.67, 2.23, 16.94], [-6.1, 2.68, 18.62], [-2.48, 0.0, 18.62], [-1.44, 0.44, 18.62], [-13.46, -0.44, 18.62], [-4.99, 0.05, 20.35], [-3.7, 2.69, 20.48], [-10.26, -2.23, 20.41], [-4.72, 2.31, 20.54], [-6.42, 2.72, 22.35], [-2.4, 0.09, 21.97], [-1.38, 0.55, 21.93], [-13.55, -0.42, 22.25], [-4.93, -0.25, 23.58], [-10.42, -2.98, 24.4], [-9.53, -3.68, 24.49], [-11.38, -2.37, 24.34], [-7.66, -5.35, 6.89], [-6.31, -2.67, 6.77], [-5.32, -2.12, 6.79], [-7.3, -3.23, 6.79], [-8.79, -2.68, 8.41], [-12.42, 0.0, 8.53], [-11.38, 0.45, 8.52], [-8.48, -0.44, 8.52], [-7.66, -5.36, 10.22], [-6.31, -2.68, 10.17], [-5.26, -2.25, 10.17], [-7.36, -3.11, 10.18], [-8.8, -2.68, 11.9], [-12.42, 0.0, 11.9], [-11.37, 0.44, 11.9], [-8.5, -0.44, 11.9], [-7.66, -5.36, 13.58], [-6.32, -2.68, 13.58], [-5.27, -2.23, 13.58], [-7.36, -3.12, 13.58], [-8.8, -2.68, 15.26], [-12.42, 0.0, 15.26], [-11.37, 0.44, 15.26], [-8.5, -0.44, 15.26], [-7.66, -5.36, 16.94], [-6.32, -2.68, 16.94], [-5.27, -2.23, 16.94], [-7.36, -3.12, 16.94], [-8.8, -2.68, 18.62], [-12.42, 0.0, 18.62], [-11.37, 0.44, 18.62], [-8.5, -0.44, 18.62], [-14.85, -0.01, 20.32], [-6.19, -2.66, 20.31], [-5.18, -2.21, 20.41], [-7.25, -3.12, 20.16], [-8.61, -2.62, 21.86], [-12.55, 0.06, 22.06], [-11.5, 0.51, 21.91], [-8.61, -0.42, 22.09], [-7.67, -4.72, 23.77], [-5.83, -2.72, 23.45], [-4.75, -2.39, 24.13], [-6.61, -2.89, 22.82], [-8.92, 1.62, 43.64], [-9.74, 3.03, 42.68], [-7.89, 3.01, 41.86], [-10.44, 2.07, 41.14], [-9.81, 0.39, 40.29], [-8.96, 4.1, 39.42], [-9.06, 1.42, 38.8], [-9.71, 3.07, 37.92], [-7.96, 2.91, 37.03], [-10.48, 2.01, 36.47], [-9.81, 0.39, 35.57], [-8.93, 4.12, 34.67], [-9.04, 1.45, 34.12], [-9.71, 3.07, 33.22], [-7.96, 2.91, 32.32], [-10.48, 2.01, 31.76], [-9.81, 0.39, 30.86], [-8.94, 4.1, 29.97], [-9.06, 1.41, 29.36], [-9.74, 3.07, 28.5], [-7.98, 2.87, 27.6], [-10.5, 2.11, 26.96], [-9.77, 0.45, 26.17], [-1.29, -0.86, 24.98], [-13.95, -0.17, 43.64], [-7.54, -4.11, 42.68], [-12.93, 1.22, 41.86], [-0.57, 0.29, 41.14], [-7.19, 3.97, 40.29], [-6.76, -3.05, 39.42], [-14.1, -0.37, 38.8], [-7.51, -4.07, 37.92], [-13.0, 1.12, 37.03], [-0.61, 0.23, 36.47], [-7.19, 3.96, 35.57], [-6.73, -3.02, 34.67], [-14.08, -0.34, 34.12], [-7.51, -4.07, 33.22], [-13.0, 1.12, 32.32], [-0.61, 0.23, 31.76], [-7.19, 3.96, 30.86], [-6.75, -3.06, 30.01], [-14.07, -0.39, 29.37], [-7.49, -4.1, 28.53], [-12.96, 1.2, 27.65], [-0.55, 0.23, 27.04], [-7.21, 3.86, 26.19], [-6.89, -3.2, 25.4], [-4.09, -1.96, 43.64], [-4.91, -0.54, 42.68], [-3.06, -0.56, 41.86], [-5.61, -1.5, 41.14], [-4.98, -3.18, 40.29], [-4.13, 0.52, 39.42], [-4.23, -2.15, 38.8], [-4.88, -0.5, 37.92], [-3.13, -0.66, 37.03], [-5.65, -1.56, 36.47], [-4.99, -3.18, 35.57], [-4.11, 0.55, 34.67], [-4.21, -2.12, 34.12], [-4.88, -0.5, 33.22], [-3.13, -0.66, 32.32], [-5.65, -1.56, 31.76], [-4.99, -3.18, 30.86], [-4.11, 0.55, 29.93], [-4.26, -2.11, 29.35], [-4.86, -0.46, 28.38], [-3.06, -0.63, 27.56], [-5.63, -1.47, 26.82], [-5.02, -3.24, 26.0], [-4.12, 0.53, 25.34], [-9.13, -3.74, 43.64], [-9.95, -2.33, 42.68], [-8.1, -2.35, 41.86], [-2.98, 2.07, 41.14], [-2.36, 0.39, 40.29], [-9.17, -1.26, 39.42], [-9.27, -3.94, 38.8], [-9.92, -2.29, 37.92], [-8.17, -2.45, 37.03], [-3.03, 2.01, 36.47], [-2.36, 0.39, 35.57], [-9.15, -1.23, 34.67], [-9.25, -3.91, 34.12], [-9.92, -2.29, 33.22], [-8.17, -2.45, 32.32], [-3.03, 2.01, 31.76], [-2.36, 0.39, 30.86], [-9.16, -1.26, 30.0], [-9.27, -3.95, 29.39], [-9.94, -2.3, 28.54], [-8.16, -2.43, 27.75], [-2.97, 2.1, 26.97], [-2.3, 0.44, 26.06], [-9.04, -1.12, 25.2], [-6.5, -0.17, 43.64], [-7.32, 1.24, 42.68], [-5.48, 1.22, 41.86], [-8.02, 0.29, 41.14], [-7.4, -1.39, 40.29], [-6.54, 2.31, 39.42], [-6.65, -0.37, 38.8], [-7.3, 1.28, 37.92], [-5.55, 1.12, 37.03], [-8.07, 0.23, 36.47], [-7.4, -1.4, 35.57], [-6.52, 2.34, 34.67], [-6.63, -0.34, 34.12], [-7.3, 1.28, 33.22], [-5.55, 1.12, 32.32], [-8.07, 0.23, 31.76], [-7.4, -1.4, 30.86], [-6.54, 2.31, 29.99], [-6.61, -0.39, 29.34], [-7.27, 1.26, 28.51], [-5.53, 1.23, 27.57], [-7.97, 0.23, 27.0], [-7.51, -1.55, 26.22], [-6.34, 2.61, 24.99], [-11.54, -1.96, 43.64], [-12.36, -0.54, 42.68], [-10.51, -0.56, 41.86], [-5.4, 3.86, 41.14], [-4.77, 2.18, 40.29], [-11.58, 0.52, 39.42], [-11.69, -2.15, 38.8], [-12.33, -0.5, 37.92], [-10.59, -0.66, 37.03], [-5.44, 3.8, 36.47], [-4.77, 2.18, 35.57], [-11.56, 0.55, 34.67], [-11.67, -2.12, 34.12], [-12.33, -0.5, 33.22], [-10.59, -0.66, 32.32], [-5.44, 3.8, 31.76], [-4.77, 2.18, 30.86], [-11.56, 0.55, 29.98], [-11.7, -2.13, 29.37], [-12.3, -0.46, 28.47], [-10.51, -0.61, 27.66], [-5.4, 3.88, 26.96], [-4.71, 2.26, 26.02], [-11.57, 0.44, 25.31]], "largest_force_eV_per_A": 0.052}, "notes_on_the_results": {"warnings": ["The joined cell has rearranged, moving an atom of F in NaHF₂ by 1.8 Å, and another search could end elsewhere."]}, "run_times": ["structure search with the learned potential PET-MAD and D3 (276 atoms): 582 s on 16 vCPUs (Intel Xeon).", "r²SCAN+rVV10 potentials and edges of a bulk crystal in our DFT code, 2 runs (4 to 6 atoms): 3 to 4 s each on 16 vCPUs (AMD EPYC).", "HSE06 band edges of a bulk crystal in our DFT code, 2 runs (4 to 6 atoms): 5 to 9 s each on 16 vCPUs (Intel Xeon).", "r²SCAN+rVV10 relaxation of a slab in our DFT code, 3 runs (132 to 276 atoms): 45 to 605 s each on 16 vCPUs (Intel Xeon).", "r²SCAN+rVV10 single point of a slab in our DFT code (276 atoms): 319 s on 60 vCPUs (Intel Xeon).", "r²SCAN+rVV10 single point of a slab in our DFT code, 2 runs (132 to 144 atoms): 118 to 257 s each on 16 vCPUs (Intel Xeon)."]}